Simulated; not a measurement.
{"formula": "SnP7", "space_group": "P2_1/c", "property": "band gap", "method": {"name": "HSE06, without phonons or spin–orbit coupling, but for the values that name the coupling", "program": "dft", "known_error": "In our tests on 150 semiconductors to which it gave 1 to 4 eV, HSE06 missed the measured gap by 0.3 eV on average, and was up to about 1 eV too narrow in ionic ones."}, "notes": ["HSE06's band edges were sought on its k-mesh, at points where the ground state's bands lie at or near their edges, and where its own levels pointed to a narrower gap. So a place that symmetry doesn't fix is usually taken from those bands, and is only rough.", "The change that spin–orbit coupling makes to the gap is from HSE06 made self-consistent with it.", "Coordinates of k are in the reciprocal axes of the conventional cell."], "structure": {"cell": {"a": 9.748, "b": 6.763, "c": 12.734, "beta": 122.23}, "sites": [["Sn", "4e", 0.1815, 0.031, 0.4214], ["P", "4e", 0.0414, 0.0901, 0.8202], ["P", "4e", 0.0532, 0.0876, 0.0866], ["P", "4e", 0.2673, 0.5813, 0.4038], ["P", "4e", 0.2932, 0.5581, 0.6882], ["P", "4e", 0.3619, 0.0701, 0.801], ["P", "4e", 0.3988, 0.0803, 0.0878], ["P", "4e", 0.4052, 0.1147, 0.3617]], "relaxed_in": "r²SCAN", "starting_structure": "a guess, made by putting other elements into another crystal's structure, and relaxing or resizing it with learned potentials"}, "values": {"band_gap_eV": 1.02, "gap_type": "indirect", "valence_top_at": "zone-boundary point k = (0.5, 0, 0)", "conduction_bottom_at": "near k = (0, 0.3, 0)", "least_direct_gap_eV": 1.39, "least_direct_gap_at": "near k = (0.13, 0, 0.04)", "band_gap_with_spin_orbit_eV": 1.02, "least_direct_gap_with_spin_orbit_eV": 1.38}, "ground_state": {"method": "r²SCAN", "program": "dft", "energy_above_hull_meV_per_atom": 27, "band_gap_eV": 0.71, "band_gap_with_spin_orbit_eV": 0.71, "magnetic_order": "none"}, "run_times": {"this_property": ["HSE06 single point with band energies (32 atoms, 18 k-points, bands at 8 k-points): 50 s on 32 vCPUs (AMD EPYC).", "HSE06 single point with band energies (32 atoms, 9 k-points, bands at 3 k-points): 29 s on 16 vCPUs (AMD EPYC).", "HSE06+SOC single point with band energies (32 atoms, 9 k-points, bands at 3 k-points): 2.2 min on 32 vCPUs (AMD EPYC).", "Together these used 1.8 vCPU-hours."]}}